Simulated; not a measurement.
{"material": "I4₁/a HfGeO₄(001) on P2₁ HfZrO₄(001) [ferroelectric hafnia (100)]", "family": "junctions of semiconductors and insulators", "design": {"substrate": "HfZrO4 P2_1", "film": "HfGeO4", "fit": 1}, "method": "One abrupt interface between two stoichiometric slabs in vacuum, at 0 K, with the film strained to the substrate. Indices are on the axes of each space group's standard setting. Each crystal was relaxed beforehand in r²SCAN+rVV10 in VASP. The learned potential PET-MAD ranked its faces and endings, and with D3 chose the arrangement, and but for magnetic metals and some other magnets set the film's thinning and inner displacements and each slab's far face, which DFT holds as they are. r²SCAN+rVV10 in our DFT code (PAW, 480 eV, dipole correction) relaxed up to 6 Å on each side of the interface, and the same atoms of each slab alone, for up to three pairs of endings. The values are those of the pair with the highest work of separation less the cost of its two cuts, which is the potential's less what the bare slabs gain in DFT. Band edges are those of the unstrained bulk crystals in HSE06, plus any spin–orbit shift from r²SCAN in VASP, lined up by the atoms' potentials in each slab's middle, and followed to the interface along any field there.", "check_against_measurements": {"summary": "The valence offsets were compared with published measurements on 103 pairs, whatever face was measured, and the conduction offsets on 40, many of them derived from measured gaps. They were 0.91 and 0.93 eV off (root mean square). Half of the valence offsets were within 0.38 eV, but 19 missed by over 1 eV, and the worst by 3.9 eV. Sorted afterwards, those with a face that is said to be made neutral by a partly filled plane, or with a warning of a field, did no better than predicting no change, and those with a gap of over 6 eV were about 1.2 eV off. The work and the dipole are unchecked. About a fifth of the library was added after this comparison: most of its magnets, ordered alloys and semimetals, every crystal of over 24 atoms, and those with Pr, Nd or a noble gas.", "properties": {"valence offset": {"bar": "missed, with a mean error in a change of 0.92 eV, against a bar of 0.35 and 1.76 for predicting no change", "least_change_taken_as_resolved": "0.95 eV"}, "conduction offset": {"bar": "missed, with a mean error in a change of 0.70 eV, against a bar of 0.35 and 1.42 for predicting no change", "least_change_taken_as_resolved": "0.95 eV"}}}, "known_limit": "Our DFT code often warns that a k-mesh, which is shifted off Γ, lacks the crystal's symmetry. For 107 bulk crystals with that warning, the HSE06 gaps were within 0.1 eV of VASP's. Its effect on the slabs is untested.", "warnings": ["Under this face, HfZrO₄'s ordered cell has planes with unlike shares of Hf and Zr, where a random alloy's are alike. So its bare levels and the values belong to this ordering and ending, and needn't be the alloy's.", "HfZrO₄ is a small ordered cell, which stands for a crystal whose mixed atoms are usually disordered. Its gap and band edges may differ from a random one's by a few tenths of an eV.", "Nothing tests how far the two crystals would react in time, or whether this interface could be grown. Other faces, endings or oxygen contents can give very different values."], "caution": "Some of these results are doubtful; see the notes after them.", "substrate": {"formula": "HfZrO4", "space_group": "P2_1", "lattice_lengths_A": [5.039, 5.06, 5.247], "face": "(001)", "cells_in_the_ending": 1, "outer_planes_before_relaxing": "O, O at 0.5 Å, Hf at 1.0 Å, Hf at 1.4 Å (the cut goes through a plane of O₂, and leaves it partly filled, with O)", "on_the_relaxed_bare_face": "each element's outermost atom lies at a depth of 0.0 Å for O, 0.9 Å for Hf and 3.5 Å for Zr", "hse06_gap_eV": 5.72, "r2scan_rvv10_gap_without_spin_orbit_coupling_eV": 4.6, "spin_orbit_coupling_included": true, "bare_ionisation_energy_eV": 8.74, "bare_electron_affinity_eV": 3.02}, "film": {"formula": "HfGeO4", "space_group": "I4_1/a", "lattice_lengths_A": [4.846, 4.846, 10.453], "face": "(001)", "cells_in_the_ending": 1, "outer_planes_before_relaxing": "O₂, HfGe at 0.9 Å, O₂ at 1.7 Å, O₂ at 2.6 Å", "on_the_relaxed_bare_face": "each element's outermost atom lies at a depth of 0.0 Å for O, 0.7 Å for Ge and 0.9 Å for Hf", "note": "The lattice lengths are the unstrained crystal's, and the bare levels the strained film's.", "hse06_gap_eV": 6.24, "r2scan_rvv10_gap_without_spin_orbit_coupling_eV": 5.04, "spin_orbit_coupling_included": true, "bare_ionisation_energy_eV": 8.91, "bare_electron_affinity_eV": 2.66}, "fit": "1 cell of HfGeO₄(001) on 1 of HfZrO₄(001), with [010] along [100], in 25.5 Å² and 90 atoms; the film is strained by +4.4% and +4.0% in the plane and −3.2% along its normal", "values": {"valence_offset_eV": -0.5, "conduction_offset_eV": 0.03, "work_of_separation_J_per_m2": 3.38, "shortest_distance_across_A": 2.11, "interface_dipole_eV": -0.33, "alignment": "between types I and II, as the two conduction edges are nearly level"}, "standard_errors": {"work_of_separation_J_per_m2": 0.03, "valence_offset_eV": 0.01, "conduction_offset_eV": 0.01, "interface_dipole_eV": 0.07}, "definitions": {"valence_offset_eV": "The film's valence edge less the substrate's.", "conduction_offset_eV": "The film's conduction edge less the substrate's.", "work_of_separation_J_per_m2": "The energy to part the interface into two relaxed slabs, with the film still strained.", "shortest_distance_across_A": "The shortest distance between an atom of the substrate and one of the film.", "interface_dipole_eV": "How far joining raises the film's levels against the substrate's, from where a common vacuum level puts them.", "standard_errors": "Rough allowances for tied endings, a field in a slab, charge in r²SCAN's bands or a semimetal's gap on the k-mesh. They aren't statistical, and leave out the method's own error."}, "search": ["the learned potential PET-MAD, with D3's dispersion, relaxed 32 placings of 2 pairs of endings, and has a work of separation of 3.26 J/m² for this one", "HfZrO₄ ends, before relaxing and in one cell of its face, in O, O at 0.5 Å, Hf at 1.0 Å, Hf at 1.4 Å (the cut goes through a plane of O₂, and leaves it partly filled, with O)", "HfGeO₄ ends, before relaxing and in one cell of its face, in O₂, HfGe at 0.9 Å, O₂ at 1.7 Å, O₂ at 2.6 Å", "HfZrO₄'s indices are on its ordered cell's axes, and its (001) is the (100) face of its parent ferroelectric hafnia"], "other_endings": ["in the same DFT with HfZrO₄ ending in O, O at 0.5 Å, Zr at 1.1 Å, Zr at 1.4 Å (the cut goes through a plane of O₂, and leaves it partly filled, with O), which ranks 0.05 J/m² behind: valence offset −0.52 eV, conduction offset +0.00 eV, dipole −0.19 eV and work of separation 3.32 J/m², with a bare ionisation energy of 8.57 eV for HfZrO₄ and Hf–O nearest across (its joined cell's furthest atom, of O, moved 0.69 Å)", "another pair of endings ties with the first, in this ranking or in the potential's alone, so its values could have come first"], "bonding": "shortest distance across 2.11 Å (Hf–O, the film's atom first); contacts within 1.17 times their covalent radii and 0.7 Å of both atoms' shortest: Hf–O 7.8 per nm² at 2.11–2.15 Å, O–Hf 15.7 per nm² at 2.29–2.78 Å", "structure": {"cell_A": [[5.039, 0.0, 0.0], [0.0, 5.06, 0.0], [0.0, 0.0, 51.2]], "symbols": "O O Zr Zr O O O O Hf Hf O O O O Zr Zr O O O O Hf Hf O O O O Zr Zr O O O O Hf Hf O O O O Zr Zr O O O O Hf Hf O O O O Hf Ge O O O O Hf Ge O O O O Hf Ge O O O O Hf Ge O O O O Hf Ge O O O O Hf Ge O O O O Hf Ge O O", "substrate_atoms": 48, "positions_from_the_learned_potential_A": [[5.01, 1.25, 6.57], [2.55, 3.94, 6.75], [3.82, 2.53, 7.53], [1.22, 0.05, 7.68], [2.29, 1.61, 8.38], [4.96, 3.79, 8.65], [4.92, 1.27, 9.18], [2.31, 4.19, 9.5], [1.2, 2.53, 10.11], [3.86, 0.02, 10.43], [2.83, 1.75, 11.0], [0.19, 3.79, 11.41], [0.18, 1.27, 11.73], [2.89, 4.36, 12.21], [3.86, 2.51, 12.75], [1.18, 5.04, 13.08], [2.14, 1.83, 13.61], [4.84, 3.78, 14.15], [4.83, 1.25, 14.32], [2.17, 4.34, 14.84], [1.16, 2.52, 15.37], [3.87, 5.05, 15.7], [2.86, 1.8, 16.22], [0.2, 3.78, 16.75], [0.19, 1.25, 16.92], [2.9, 4.36, 17.46], [3.86, 2.51, 17.99], [1.18, 5.04, 18.32], [2.14, 1.83, 18.85], [4.84, 3.78, 19.4], [4.83, 1.25, 19.57], [2.17, 4.34, 20.09], [1.16, 2.52, 20.61], [3.87, 5.05, 20.95], [2.86, 1.8, 21.47], [0.2, 3.79, 21.96], [0.19, 1.27, 22.2], [2.88, 4.32, 22.69], [3.86, 2.52, 23.27], [1.2, 5.05, 23.56], [2.24, 1.73, 24.22], [4.91, 3.78, 24.55], [4.9, 1.25, 24.92], [2.22, 4.2, 25.26], [1.22, 2.54, 26.01], [3.85, 5.01, 26.1], [2.75, 1.47, 26.91], [4.65, 3.42, 27.03], [2.39, 1.36, 44.63], [4.95, 3.5, 44.63], [1.15, 4.96, 43.71], [3.67, 2.43, 43.97], [4.58, 1.1, 43.08], [2.77, 3.76, 43.07], [0.31, 3.82, 42.04], [2.0, 1.04, 42.04], [3.67, 4.96, 41.28], [1.15, 2.43, 41.27], [2.53, 3.26, 40.45], [4.82, 1.6, 40.45], [4.82, 4.16, 39.57], [2.52, 0.71, 39.57], [3.67, 2.43, 38.73], [1.15, 4.96, 38.72], [1.96, 3.59, 37.89], [0.35, 1.27, 37.89], [2.87, 1.27, 37.04], [4.48, 3.59, 37.04], [1.15, 2.43, 36.2], [3.68, 4.96, 36.2], [0.0, 0.71, 35.35], [2.31, 4.16, 35.36], [2.3, 1.63, 34.51], [0.0, 3.24, 34.51], [1.16, 4.96, 33.67], [3.67, 2.43, 33.66], [4.49, 1.07, 32.81], [2.86, 3.8, 32.83], [0.32, 3.78, 31.98], [1.97, 1.06, 31.97], [3.67, 4.95, 31.14], [1.15, 2.42, 31.14], [2.51, 3.26, 30.31], [4.87, 1.58, 30.24], [4.83, 4.11, 29.49], [2.48, 0.76, 29.44], [3.65, 2.43, 28.6], [1.14, 4.94, 28.64], [2.11, 3.73, 27.78], [0.19, 1.0, 27.61]], "relaxed_positions_A": [[5.01, 1.25, 6.57], [2.55, 3.94, 6.75], [3.82, 2.53, 7.53], [1.22, 0.05, 7.68], [2.29, 1.61, 8.38], [4.96, 3.79, 8.65], [4.92, 1.27, 9.18], [2.31, 4.19, 9.5], [1.2, 2.53, 10.11], [3.86, 0.02, 10.43], [2.83, 1.75, 11.0], [0.19, 3.79, 11.41], [0.18, 1.27, 11.73], [2.89, 4.36, 12.21], [3.86, 2.51, 12.75], [1.18, 5.04, 13.08], [2.14, 1.83, 13.61], [4.84, 3.78, 14.15], [4.83, 1.25, 14.32], [2.17, 4.34, 14.84], [1.16, 2.52, 15.37], [3.87, 5.05, 15.7], [2.86, 1.8, 16.22], [0.2, 3.78, 16.75], [0.19, 1.25, 16.92], [2.9, 4.36, 17.46], [3.86, 2.51, 17.99], [1.18, 5.04, 18.32], [2.14, 1.83, 18.85], [4.84, 3.78, 19.4], [4.83, 1.25, 19.57], [2.17, 4.34, 20.09], [1.16, 2.52, 20.61], [3.87, 5.05, 20.95], [2.86, 1.8, 21.47], [0.21, 3.79, 21.97], [0.19, 1.27, 22.2], [2.89, 4.33, 22.7], [3.86, 2.52, 23.26], [1.2, 5.05, 23.55], [2.24, 1.74, 24.22], [4.91, 3.79, 24.55], [4.9, 1.25, 24.91], [2.21, 4.21, 25.28], [1.22, 2.54, 26.01], [3.85, 5.01, 26.08], [2.74, 1.46, 26.9], [4.64, 3.41, 27.02], [2.38, 1.35, 44.63], [4.95, 3.5, 44.63], [1.14, 4.96, 43.71], [3.66, 2.43, 43.97], [4.57, 1.1, 43.08], [2.76, 3.75, 43.08], [0.3, 3.81, 42.04], [1.99, 1.04, 42.04], [3.66, 4.96, 41.28], [1.15, 2.43, 41.27], [2.52, 3.26, 40.45], [4.81, 1.6, 40.45], [4.81, 4.15, 39.57], [2.51, 0.7, 39.57], [3.67, 2.43, 38.73], [1.15, 4.95, 38.73], [1.95, 3.58, 37.89], [0.34, 1.27, 37.89], [2.86, 1.27, 37.04], [4.47, 3.58, 37.04], [1.15, 2.43, 36.2], [3.67, 4.96, 36.2], [-0.01, 0.7, 35.36], [2.3, 4.15, 35.36], [2.29, 1.62, 34.51], [-0.01, 3.23, 34.51], [1.15, 4.96, 33.67], [3.66, 2.42, 33.67], [4.49, 1.07, 32.82], [2.85, 3.8, 32.84], [0.31, 3.78, 31.99], [1.96, 1.06, 31.97], [3.66, 4.95, 31.14], [1.14, 2.42, 31.14], [2.5, 3.26, 30.32], [4.86, 1.57, 30.24], [4.82, 4.11, 29.49], [2.47, 0.75, 29.44], [3.64, 2.43, 28.59], [1.13, 4.94, 28.64], [2.09, 3.71, 27.79], [0.19, 0.99, 27.6]], "largest_force_eV_per_A": 0.017}, "notes_on_the_results": {"warnings": ["HfZrO₄'s bare levels, and so the dipole, are those of its partly filled plane, and may be far from a real surface's. So may the line-up, where the crystals hardly bond.", "In the slab of HfGeO₄, the elements' potentials have shifted from the bulk's by amounts that differ by 0.55 eV, and their mean places its edges."]}, "run_times": ["structure search with the learned potential PET-MAD and D3 (90 atoms): 290 s on 16 vCPUs (AMD EPYC).", "r²SCAN+rVV10 potentials and edges of a bulk crystal in our DFT code, 2 runs (12 atoms): 6 to 9 s each on 16 vCPUs (AMD EPYC).", "HSE06 band edges of a bulk crystal in our DFT code, 2 runs (12 atoms): 11 to 15 s each on 16 vCPUs (AMD EPYC, Intel Xeon).", "r²SCAN+rVV10 relaxation of a slab in our DFT code, 5 runs (42 to 90 atoms): 34 to 460 s each on 16 vCPUs (AMD EPYC, Intel Xeon).", "r²SCAN+rVV10 single point of a slab in our DFT code, 5 runs (42 to 90 atoms): 15 to 94 s each on 16 vCPUs (AMD EPYC)."]}